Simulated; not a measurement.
{"property": "segregation of a dopant, solute or vacancy to a planar fault", "host": "BAs", "host_structure": "zinc-blende", "fault": "coherent twin boundary on (1 1 1)", "guest": "Ti on a site of B, at a charge of +1", "series": ["Guests on sites of B at the coherent twin boundary on (1 1 1) in zinc-blende BAs"], "definition": "A segregation energy is that of the cell with the guest at a site, less that with it at the reference, 7.3 Å from the fault's middle. A negative one means that the fault binds the guest. The twin is a rotated one, which keeps the crystal's polarity. The cell has a uniform background of opposite charge, and no free carriers. The record is for this charge alone, which needn't be the stable one. The fault is polar: in r²SCAN an electron's potential energy steps by −0.027 eV across it, as the height rises towards the cation face. So a positive guest lies 0.027 eV higher anywhere above the fault, until free carriers screen the step. Its energies are shifted to count from the crystal on the other side, with the repeated cell's own field taken out. Every method takes r²SCAN's step, so they agree more than they otherwise would. ", "method": "r²SCAN in VASP 6.6.1, with plane waves and PAW, in a fixed periodic cell of 288 sites, in which the faults lie 17 Å apart and the guest 11.7 Å from its images. The learned potential PET-MAD, which knows no charge, relaxed 24 starts, with the guest or its neighbours pushed off each site. r²SCAN relaxed every atom, from each ideal site and from a form off it, and from six pushes of the guest or a neighbour, shaken and without symmetry. It took the PAW files As, B and Ti_sv, and our own optimiser moved the atoms. Any Bader charges are critic2's, on VASP's grid, and any moments are within the PAW spheres. The plane waves had a cutoff of 400 eV, with Gaussian smearing of 0.01 eV, and energies are taken to zero width. The k-mesh was 2×2×1, shifted off Γ. Each final structure was run with and without spin, unless it had closed shells and a gap of over 0.4 eV, and the lower state kept. HSE06 and PBEsol repeated the main sites as single points on r²SCAN's structures, at 400 and 400 eV. The structures were scaled by 0.998 for PBEsol, which brings the pure host to that functional's own volume. HSE06 began from r²SCAN's spin, at the one k-point (¼, ¼, ¼) and with a coarser grid for the orbitals, and its energies add r²SCAN's change from those to its own mesh and grid. There is no spin–orbit coupling, and no vibration or temperature. Neighbours are listed out to 2.53 Å, or to 1.22 times the nearest one's distance if that is more. The clean fault's and the perfect crystal's values are from smaller cells, with their own meshes and cutoffs. VASP's warning BRMIX is harmless where it comes from starting a charged cell with neutral atoms' densities.", "known_errors": "No segregation energy has been checked against a measurement. Wider or longer cells moved ten guests' energies by 0.003 eV (3%) on average, and at most by 0.019. A search with about three times the starts, and harder shakes, changed one of 32 cases drawn at random by over 0.01 eV: an interstitial H, by 0.08. None of those guests had a lone pair. Any checks and tests that are quoted were made in another program, our DFT code, on like cells. On 33 cases in semiconductors, the two programs' segregation energies differed on average by 0.005 eV (2%) in r²SCAN and 0.004 (2%) in HSE06, and at most by 0.04 of 1.5 eV.", "lowest_site_near_the_fault": {"height_ang": 1.74}, "sites": [{"height_ang": -1.05, "r2SCAN": {"without_the_guest": {"stacking": "hexagonal", "neighbours_ang": "3 As at 2.073, 1 As at 2.094"}, "neighbours_ang": "3 As at 2.324, 3 B at 2.668", "move_off_the_site_ang": 0.98, "bader_charge_e": 1.4, "gap_on_a_mesh_that_misses_the_band_edges_eV": 0.77}}, {"height_ang": 1.74, "r2SCAN": {"without_the_guest": {"stacking": "cubic", "neighbours_ang": "1 As at 2.069, 3 As at 2.074"}, "neighbours_ang": "3 As at 2.333, 1 As at 2.587, 1 As at 2.765, 3 B at 2.770", "move_off_the_site_ang": 0.87, "bader_charge_e": 1.3, "gap_on_a_mesh_that_misses_the_band_edges_eV": 0.83}}, {"height_ang": -3.81, "r2SCAN": {"without_the_guest": {"stacking": "cubic", "neighbours_ang": "4 As at 2.073"}, "neighbours_ang": "3 As at 2.325, 2 B at 2.707, 1 B at 2.715, 1 As at 2.788", "move_off_the_site_ang": 0.92, "bader_charge_e": 1.4, "gap_on_a_mesh_that_misses_the_band_edges_eV": 0.86}}, {"height_ang": 4.5, "r2SCAN": {"without_the_guest": {"stacking": "cubic", "neighbours_ang": "4 As at 2.072"}, "neighbours_ang": "3 As at 2.329, 1 B at 2.700, 2 B at 2.712, 1 As at 2.790", "move_off_the_site_ang": 0.92, "bader_charge_e": 1.4, "gap_on_a_mesh_that_misses_the_band_edges_eV": 0.85}}, {"height_ang": -6.57, "r2SCAN": {"without_the_guest": {"stacking": "cubic", "neighbours_ang": "4 As at 2.073"}, "neighbours_ang": "3 As at 2.329, 1 B at 2.703, 2 B at 2.710, 1 As at 2.790", "move_off_the_site_ang": 0.92, "bader_charge_e": 1.4, "gap_on_a_mesh_that_misses_the_band_edges_eV": 0.86}}, {"height_ang": 7.27, "role": "the reference", "stands_at_eV": 0.027, "r2SCAN": {"without_the_guest": {"stacking": "cubic", "neighbours_ang": "4 As at 2.073"}, "neighbours_ang": "3 As at 2.329, 1 B at 2.702, 2 B at 2.712, 1 As at 2.788", "move_off_the_site_ang": 0.92, "bader_charge_e": 1.4, "gap_on_a_mesh_that_misses_the_band_edges_eV": 0.85}}], "clean_fault_r2SCAN": {"energy_mJ_per_m2": 15.7, "expansion_along_the_normal_ang": 0.021, "volume_for_each_site_ang3": 13.73}, "perfect_crystal_r2SCAN": {"space_group": "F-43m (216)", "unstrained_cell_to_which_the_indices_refer": {"a_ang": 4.787, "b_ang": 4.787, "c_ang": 4.787, "alpha": 90.0, "beta": 90.0, "gamma": 90.0}, "bulk_modulus_at_fixed_shape_and_sites_GPa": 142, "unstrained_gap_on_its_own_denser_mesh_eV": 1.4}, "structures_r2SCAN": {"about": "The atoms are those nearest the guest, in Å from it, with z along the fault's normal.", "cell_ang": [[10.154, -5.862, 0.0], [0.0, 11.725, 0.0], [0.0, 0.0, 33.204]], "at_a_height_of_-1.05_ang": ["Ti 0.000 0.000 0.000", "As 1.993 1.151 0.317", "As -0.001 -2.302 0.318", "As -1.994 1.151 0.317", "B 1.731 1.000 -1.766", "B -0.001 -2.000 -1.765", "B -1.733 1.000 -1.766", "As 0.000 0.000 2.892", "As 1.709 -0.988 -2.447", "As -1.711 -0.987 -2.447", "As -0.001 1.975 -2.447", "B 1.736 3.036 1.020", "B 3.498 -0.014 1.020", "B -1.762 -3.022 1.021", "B 1.761 -3.023 1.020", "B -3.498 -0.015 1.020", "B -1.737 3.036 1.020"], "at_the_reference": ["Ti 0.000 0.000 0.000", "As 0.881 0.510 2.095", "As 0.856 -1.810 -1.189", "As -1.140 1.647 -1.189", "B -0.911 -0.525 2.489", "B -0.933 -2.524 -0.337", "B -2.652 0.455 -0.337", "As 2.272 1.312 -0.942", "As -0.906 -2.494 1.764", "As -2.614 0.464 1.764", "As -2.639 -1.523 -1.036", "B 2.517 -2.589 -0.310", "B -0.984 3.475 -0.310", "B 2.538 -0.572 2.549", "B 0.772 2.486 2.549", "B 0.745 -1.582 -3.204", "B -0.998 1.436 -3.204"]}, "run_times": ["r²SCAN relaxation of the perfect crystal, in VASP (2 atoms): 78 s on 16 vCPUs (AMD EPYC).", "r²SCAN relaxation of a fault, with single points of it and of the perfect crystal, in VASP, 2 runs (24 to 52 atoms): 210 to 814 s each on 32 vCPUs (AMD EPYC).", "a search of a guest's sites and forms on the learned potential PET-MAD (288 atoms): 186 s on 16 vCPUs (Intel Xeon).", "r²SCAN runs of the wide cell without a guest, in VASP, 2 runs (288 atoms): 1,113 to 4,587 s each on 32 vCPUs (AMD EPYC, Intel Xeon).", "r²SCAN relaxation and single point of a guest at one site, in VASP, 48 runs (288 atoms): 3,681 to 22,478 s each on 32 vCPUs (AMD EPYC, Intel Xeon).", "HSE06 single points on r²SCAN's structures, in VASP, 3 runs (288 atoms): 5,014 to 7,296 s each on 32 vCPUs (AMD EPYC, Intel Xeon).", "PBEsol search for the perfect crystal's volume, in VASP (2 atoms): 12 s on 16 vCPUs (AMD EPYC).", "PBEsol single points on r²SCAN's structures, in VASP, 3 runs (288 atoms): 593 to 1,132 s each on 32 vCPUs (AMD EPYC, Intel Xeon)."]}